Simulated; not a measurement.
{"formula": "V6Ge2P", "space_group": "P-62m", "property": "Bader charges", "method": {"name": "r²SCAN, with Bader's analysis of the density", "program": "our DFT code", "known_error": "In our tests on over 100 crystals, our DFT code's and VASP's mean charges of an element differed by 0.01 e in the median, and by about 0.3 e at most, in perchlorates, where our DFT code's match a calculation with all the electrons."}, "notes": ["Sites are numbered by element in the order of the structure's list, and are given only where an element's atoms differ by 0.05 e or more.", "A Bader charge is not an oxidation state: in a salt it's usually smaller, and in an alloy it also counts how the atoms share the space.", "Our own script averages the atoms' charges, and gives any maximum of the density on a bond between two like atoms of a non-metal or metalloid to those atoms.", "Electrons between the atoms, as in an electride, count as an atom's unless the density has a maximum there.", "The remaining notes are on the crystal's structure and ground state.", "r²SCAN can give a metal moments that are too large, or that the real one lacks, and can choose the wrong order."], "values": {"mean_charges_e": {"V": 0.76, "Ge": -1.34, "P": -1.86}, "charges_of_unlike_sites_e": {"V1": 0.72, "V2": 0.79}, "mean_basin_volumes_Å3": {"V": 11.3, "Ge": 19.1, "P": 16.7}}, "structure": {"cell": {"a": 6.698, "c": 3.166}, "sites": [["V", "3f", 0.2545, 0, 0], ["V", "3g", 0.6201, 0, 0.5], ["Ge", "2c", "1/3", "2/3", 0], ["P", "1b", 0, 0, 0.5]], "relaxed_in": "r²SCAN", "starting_structure": "a guess, made by putting other elements into another crystal's structure, and relaxing or resizing it with learned potentials"}, "ground_state": {"method": "r²SCAN", "program": "our DFT code", "energy_above_hull_meV_per_atom": 18, "magnetic_order": "ferrimagnetic"}, "run_times": {"this_property": ["Our DFT code, r²SCAN single point with Bader charges (9 atoms, 1,024 k-points, spin-polarised): 2.9 min on 4 vCPUs (AMD EPYC)."]}}